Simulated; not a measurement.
{"series": "Adsorption of the hydrides of Si, P, S and Cl on hydroxylated monoclinic HfO₂(-111), with 2.3 terminal OH, 2.3 bridging OH and 2.3 H₂O per nm²", "what_changes": "the element", "about": "These values are gathered from the members' own records, and the series may have further members that aren't given here. A pair of members is compared in the methods that have both. The methods disagree on it if two put it in opposite orders, each by more than any stated margin, and it's otherwise too close to tell if one is within that margin. Signs are counted likewise. A percentage is null where the mean size is within the margin. Agreement between methods doesn't show that they're right.", "quantities": [{"quantity": "adsorption energy, in eV", "methods_and_checks": ["Plane-wave PAW DFT, with one adsorbate in a periodic slab's cell. A learned potential proposed the poses, r²SCAN+rVV10 relaxed the best, and the other functionals took its lowest structure, which they relaxed again on metals and left as it was elsewhere, so another form may be lower in them. Each value is for the lowest structure found in which the adsorbate stays whole, counted from the clean slab and the free adsorbate, and is negative for binding. A member that reacted in every start, or in effect in its lowest structure, is missing. Reactions weren't searched for and no barrier was calculated, so a member with no remark on a lower product may be only metastable too. Members can also differ in their cell, as each one's coverage shows, and unlike surfaces in their slab's thickness and in how fully they're ended."], "members": [{"member": "SiH4", "note": "0.8 per nm²; H partly bonded to the surface's Hf at 2.42 Å; its class is unchecked against measurements", "r²SCAN+rVV10": -0.38, "rev-vdW-DF2": -0.29, "RPBE-D3": -0.31, "HSE06-D3": -0.45, "ωB97M-V": -0.41}, {"member": "PH3", "note": "0.8 per nm²; P bonded to the surface's Hf at 2.87 Å; its class is unchecked against measurements", "r²SCAN+rVV10": -0.67, "rev-vdW-DF2": -0.56, "RPBE-D3": -0.54, "HSE06-D3": -0.74, "ωB97M-V": -0.64}, {"member": "H2S", "note": "0.8 per nm²; S bonded to the surface's Hf at 2.88 Å, hydrogen-bonded; the search also met a lower product of a reaction, at -0.81 eV in r²SCAN+rVV10; its class is unchecked against measurements", "r²SCAN+rVV10": -0.69, "rev-vdW-DF2": -0.59, "RPBE-D3": -0.52, "HSE06-D3": -0.72, "ωB97M-V": -0.65}, {"member": "HCl", "note": "0.8 per nm²; hydrogen-bonded; the search also met a lower product of a reaction, at -1.73 eV in r²SCAN+rVV10; its class is unchecked against measurements", "r²SCAN+rVV10": -0.46, "rev-vdW-DF2": -0.4, "RPBE-D3": -0.38, "HSE06-D3": -0.45, "ωB97M-V": -0.33}], "agreement": {"margin": 0.05, "all methods": {"on_each_member's_sign": {"agree": 4, "disagree": 0}, "on_each_pair's_order": {"agree": 4, "disagree": 1, "too_close_to_tell": 1}}, "rev-vdW-DF2 against r²SCAN+rVV10": {"on_each_member's_sign": {"agree": 4, "disagree": 0}, "on_each_pair's_order": {"agree": 5, "disagree": 0, "too_close_to_tell": 1}, "mean_difference": 0.09, "mean_absolute_difference_as_percent_of_the_mean_size": 16.4, "mean_absolute_difference_in_changes_between_members_as_percent_of_their_mean_size": 14.0}, "RPBE-D3 against r²SCAN+rVV10": {"on_each_member's_sign": {"agree": 4, "disagree": 0}, "on_each_pair's_order": {"agree": 5, "disagree": 0, "too_close_to_tell": 1}, "mean_difference": 0.112, "mean_absolute_difference_as_percent_of_the_mean_size": 20.5, "mean_absolute_difference_in_changes_between_members_as_percent_of_their_mean_size": 30.7}, "HSE06-D3 against r²SCAN+rVV10": {"on_each_member's_sign": {"agree": 4, "disagree": 0}, "on_each_pair's_order": {"agree": 4, "disagree": 0, "too_close_to_tell": 2}, "mean_difference": -0.04, "mean_absolute_difference_as_percent_of_the_mean_size": 8.2, "mean_absolute_difference_in_changes_between_members_as_percent_of_their_mean_size": 24.6}, "ωB97M-V against r²SCAN+rVV10": {"on_each_member's_sign": {"agree": 4, "disagree": 0}, "on_each_pair's_order": {"agree": 4, "disagree": 1, "too_close_to_tell": 1}, "mean_difference": 0.0425, "mean_absolute_difference_as_percent_of_the_mean_size": 10.5, "mean_absolute_difference_in_changes_between_members_as_percent_of_their_mean_size": 43.0}}}]}